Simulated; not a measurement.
{"series": "Ordered monolayers: R–NH₂ → RNH₂*; bare TiC(100); 3.57 molecules per nm²", "what_changes": "the tail", "about": "These values are gathered from the members' own records, and the series may have further members that aren't given here. A pair of members is compared in the methods that have both. The methods disagree on it if two put it in opposite orders, each by more than any stated margin, and it's otherwise too close to tell if one is within that margin. Signs are counted likewise. A percentage is null where the mean size is within the margin. Agreement between methods doesn't show that they're right.", "quantities": [{"quantity": "the energy of the equation, per molecule, in eV", "methods_and_checks": ["Plane-wave PAW DFT in VASP 6.6.1, at 0 K with no vibrations. rev-vdW-DF2 relaxed the structures, and r²SCAN+rVV10, optB88-vdW and BEEF-vdW are single points on those. This slab is thin: with four more planes, two layers' changes of work function moved by 0.10 and 0.06 eV (5 and 19%), and the energy moved by at most 0.05 eV (4%). These calculations missed our marks against measured monolayers, as their changes of work function are off by 69 to 87%, mostly too negative, and their energies are unchecked. A second, harder search of 55 random layers found a packing over 0.1 eV lower for 3 of them, by up to 0.3 eV (16%). It moved their changes of work function, which depend strongly on the packing, by about 0.14 eV (12%) on average, and by up to 1.6 eV."], "members": [{"member": "R = butyl", "rev-vdW-DF2": -1.15, "r²SCAN+rVV10": -1.24, "optB88-vdW": -1.31, "BEEF-vdW": -0.75}, {"member": "R = octyl", "rev-vdW-DF2": -1.47, "r²SCAN+rVV10": -1.58, "optB88-vdW": -1.77, "BEEF-vdW": -0.96}, {"member": "R = 1H,1H,2H,2H-perfluorodecyl", "rev-vdW-DF2": -1.57, "r²SCAN+rVV10": -1.81, "optB88-vdW": -2.09, "BEEF-vdW": -1.5}, {"member": "R = dodecyl", "rev-vdW-DF2": -1.79, "r²SCAN+rVV10": -1.93, "optB88-vdW": -2.25, "BEEF-vdW": -1.17}], "agreement": {"margin": 0.1, "all methods": {"on_each_member's_sign": {"agree": 4, "disagree": 0}, "on_each_pair's_order": {"agree": 4, "disagree": 1, "too_close_to_tell": 1}}, "r²SCAN+rVV10 against rev-vdW-DF2": {"on_each_member's_sign": {"agree": 4, "disagree": 0}, "on_each_pair's_order": {"agree": 5, "disagree": 0, "too_close_to_tell": 1}, "mean_difference": -0.145, "mean_absolute_difference_as_percent_of_the_mean_size": 9.7, "mean_absolute_difference_in_changes_between_members_as_percent_of_their_mean_size": 23.8}, "optB88-vdW against rev-vdW-DF2": {"on_each_member's_sign": {"agree": 4, "disagree": 0}, "on_each_pair's_order": {"agree": 5, "disagree": 0, "too_close_to_tell": 1}, "mean_difference": -0.36, "mean_absolute_difference_as_percent_of_the_mean_size": 24.1, "mean_absolute_difference_in_changes_between_members_as_percent_of_their_mean_size": 61.4}, "BEEF-vdW against rev-vdW-DF2": {"on_each_member's_sign": {"agree": 4, "disagree": 0}, "on_each_pair's_order": {"agree": 4, "disagree": 1, "too_close_to_tell": 1}, "mean_difference": 0.4, "mean_absolute_difference_as_percent_of_the_mean_size": 26.8, "mean_absolute_difference_in_changes_between_members_as_percent_of_their_mean_size": 87.1}}}, {"quantity": "the change of work function, in eV", "methods_and_checks": ["Plane-wave PAW DFT in VASP 6.6.1, at 0 K with no vibrations. rev-vdW-DF2 relaxed the structures, and r²SCAN+rVV10, optB88-vdW and BEEF-vdW are single points on those. This slab is thin: with four more planes, two layers' changes of work function moved by 0.10 and 0.06 eV (5 and 19%), and the energy moved by at most 0.05 eV (4%). These calculations missed our marks against measured monolayers, as their changes of work function are off by 69 to 87%, mostly too negative, and their energies are unchecked. A second, harder search of 55 random layers found a packing over 0.1 eV lower for 3 of them, by up to 0.3 eV (16%). It moved their changes of work function, which depend strongly on the packing, by about 0.14 eV (12%) on average, and by up to 1.6 eV."], "members": [{"member": "R = butyl", "rev-vdW-DF2": -1.97, "r²SCAN+rVV10": -2.01, "optB88-vdW": -1.97, "BEEF-vdW": -1.94}, {"member": "R = octyl", "rev-vdW-DF2": -1.98, "r²SCAN+rVV10": -2.03, "optB88-vdW": -1.98, "BEEF-vdW": -1.94}, {"member": "R = 1H,1H,2H,2H-perfluorodecyl", "rev-vdW-DF2": -1.3, "r²SCAN+rVV10": -1.33, "optB88-vdW": -1.3, "BEEF-vdW": -1.23}, {"member": "R = dodecyl", "rev-vdW-DF2": -1.99, "r²SCAN+rVV10": -2.02, "optB88-vdW": -2.0, "BEEF-vdW": -1.96}], "agreement": {"margin": 0.3, "all methods": {"on_each_member's_sign": {"agree": 4, "disagree": 0}, "on_each_pair's_order": {"agree": 3, "disagree": 0, "too_close_to_tell": 3}}, "r²SCAN+rVV10 against rev-vdW-DF2": {"on_each_member's_sign": {"agree": 4, "disagree": 0}, "on_each_pair's_order": {"agree": 3, "disagree": 0, "too_close_to_tell": 3}, "mean_difference": -0.0375, "mean_absolute_difference_as_percent_of_the_mean_size": 2.1, "mean_absolute_difference_in_changes_between_members_as_percent_of_their_mean_size": 3.4}, "optB88-vdW against rev-vdW-DF2": {"on_each_member's_sign": {"agree": 4, "disagree": 0}, "on_each_pair's_order": {"agree": 3, "disagree": 0, "too_close_to_tell": 3}, "mean_difference": -0.0025, "mean_absolute_difference_as_percent_of_the_mean_size": 0.1, "mean_absolute_difference_in_changes_between_members_as_percent_of_their_mean_size": 1.4}, "BEEF-vdW against rev-vdW-DF2": {"on_each_member's_sign": {"agree": 4, "disagree": 0}, "on_each_pair's_order": {"agree": 3, "disagree": 0, "too_close_to_tell": 3}, "mean_difference": 0.0425, "mean_absolute_difference_as_percent_of_the_mean_size": 2.3, "mean_absolute_difference_in_changes_between_members_as_percent_of_their_mean_size": 6.3}}}]}